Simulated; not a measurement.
{"material": "R3m BaTiO₃(11-20) on Fm-3m CdO(100)", "family": "junctions of semiconductors and insulators", "design": {"substrate": "CdO", "film": "BaTiO3 R3m", "fit": 1}, "method": "One abrupt interface between two stoichiometric slabs in vacuum, at 0 K, with the film strained to the substrate. The bulk runs that line the slabs up are on that build too, but HSE06's edges are from an earlier one, and keep the places that they have there against the middle of r²SCAN+rVV10's gap. Indices are on the axes of each space group's standard setting. Each crystal was relaxed beforehand in r²SCAN+rVV10 in VASP. The learned potential PET-MAD ranked its faces and endings, and with D3 chose the arrangement, and but for magnetic metals and some other magnets set the film's thinning and inner displacements and each slab's far face, which DFT at first holds as they are. On earlier builds of our DFT code (PAW, 480 eV, dipole correction), r²SCAN+rVV10 first relaxed up to 6 Å on each side of the interface, and the same atoms of each slab alone, for up to three pairs of endings. The reported pair is the one that then had the highest work of separation less the cost of its two cuts, which is the potential's less what the bare slabs gain in DFT. Our DFT code's own optimiser moved every atom of the film, in the joined cell and alone, and the substrate's outer layers in the joined cell. The bare substrate stayed as it was. Band edges are those of the unstrained bulk crystals in HSE06, plus any spin–orbit shift, lined up by the atoms' potentials in each slab's middle, and followed to the interface along any field there. The spin–orbit shifts of CdO are HSE06's own, on that build. They're how far the whole zone's edges move, against the mean potential, when the coupling is turned on. The spin–orbit shifts of BaTiO₃ are from r²SCAN in VASP.", "check_against_measurements": {"summary": "The valence offsets were compared with published measurements on 103 pairs, whatever face was measured, and the conduction offsets on 40, many of them derived from measured gaps. They were 0.91 and 0.93 eV off (root mean square). Half of the valence offsets were within 0.38 eV, but 19 missed by over 1 eV, and the worst by 3.9 eV. Sorted afterwards, those with a face that is said to be made neutral by a partly filled plane, or with a warning of a field, did no better than predicting no change, and those with a gap of over 6 eV were about 1.2 eV off. The work and the dipole are unchecked. About a fifth of the library was added after this comparison: most of its magnets, ordered alloys and semimetals, every crystal of over 24 atoms, and those with Pr, Nd or a noble gas.", "properties": {"valence offset": {"bar": "missed, with a mean error in a change of 0.92 eV, against a bar of 0.35 and 1.76 for predicting no change", "least_change_taken_as_resolved": "0.95 eV"}, "conduction offset": {"bar": "missed, with a mean error in a change of 0.70 eV, against a bar of 0.35 and 1.42 for predicting no change", "least_change_taken_as_resolved": "0.95 eV"}}}, "known_limit": "Our DFT code often warns that a k-mesh, which is shifted off Γ, lacks the crystal's symmetry. For 107 bulk crystals with that warning, the HSE06 gaps were within 0.1 eV of VASP's. Its effect on the slabs is untested.", "warnings": ["Nothing tests how far the two crystals would react in time, or whether this interface could be grown. Other faces, endings or oxygen contents can give very different values."], "caution": "Some of these results are doubtful; see the notes after them.", "substrate": {"formula": "CdO", "space_group": "Fm-3m", "lattice_lengths_A": [4.706, 4.706, 4.706], "face": "(100)", "cells_in_the_ending": 1, "outer_planes_before_relaxing": "CdO, CdO at 2.4 Å", "on_the_relaxed_bare_face": "each element's outermost atom lies at a depth of 0.0 Å for O and 0.0 Å for Cd", "hse06_gap_eV": 0.88, "r2scan_rvv10_gap_without_spin_orbit_coupling_eV": 0.06, "spin_orbit_coupling_included": true, "bare_ionisation_energy_eV": 5.7, "bare_electron_affinity_eV": 4.82}, "film": {"formula": "BaTiO3", "space_group": "R3m", "lattice_lengths_A": [5.654, 5.654, 6.944], "face": "(11-20)", "cells_in_the_ending": 1, "outer_planes_before_relaxing": "O, BaTiO at 1.4 Å, O₂ at 2.8 Å (the cut goes through a plane of O₂, and leaves it partly filled, with O)", "on_the_relaxed_bare_face": "each element's outermost atom lies at a depth of 0.0 Å for O, 1.0 Å for Ba and 1.3 Å for Ti", "note": "The lattice lengths are the unstrained crystal's, and the bare levels the strained film's.", "hse06_gap_eV": 3.67, "r2scan_rvv10_gap_without_spin_orbit_coupling_eV": 2.59, "spin_orbit_coupling_included": true, "bare_ionisation_energy_eV": 7.02, "bare_electron_affinity_eV": 3.36}, "fit": "3 cells of BaTiO₃(11-20) on 6 of CdO(100), with [2-201] along [011], in 66.4 Å² and 225 atoms; the film is strained by +1.7% and −3.9% in the plane, and started at +0.7% along its normal", "values": {"valence_offset_eV": -0.31, "conduction_offset_eV": 2.47, "work_of_separation_J_per_m2": 1.05, "shortest_distance_across_A": 1.82, "interface_dipole_eV": 1.0, "alignment": "straddling (type I), with the lower conduction edge in CdO and the higher valence edge in CdO"}, "standard_errors": {}, "definitions": {"valence_offset_eV": "The film's valence edge less the substrate's.", "conduction_offset_eV": "The film's conduction edge less the substrate's.", "work_of_separation_J_per_m2": "The energy to part the interface into two relaxed slabs, with the film still strained.", "shortest_distance_across_A": "The shortest distance between an atom of the substrate and one of the film.", "interface_dipole_eV": "How far joining raises the film's levels against the substrate's, from where a common vacuum level puts them."}, "search": ["the learned potential PET-MAD, with D3's dispersion, relaxed 32 placings, and has a work of separation of 1.14 J/m² for this one", "CdO ends, before relaxing and in one cell of its face, in CdO, CdO at 2.4 Å", "BaTiO₃ ends, before relaxing and in one cell of its face, in O, BaTiO at 1.4 Å, O₂ at 2.8 Å (the cut goes through a plane of O₂, and leaves it partly filled, with O)"], "other_endings": [], "bonding": "shortest distance across 1.82 Å (Ti–O, the film's atom first); contacts within 1.17 times their covalent radii and 0.7 Å of both atoms' shortest: Ti–O 1.5 per nm² at 1.82 Å, O–Cd 6.0 per nm² at 2.16–2.34 Å, Ba–O 3.0 per nm² at 3.05–3.10 Å, Ba–Cd 1.5 per nm² at 3.66 Å", "structure": {"cell_A": [[6.655, 0.0, 0.0], [0.0, 9.982, 0.0], [0.0, 0.0, 56.0]], "symbols": "Cd O Cd O Cd O Cd O Cd O Cd O Cd O Cd O Cd O Cd O Cd O Cd O Cd O Cd O Cd O Cd O Cd O Cd O Cd O Cd O Cd O Cd O Cd O Cd O Cd O Cd O Cd O Cd O Cd O Cd O Cd O Cd O Cd O Cd O Cd O Cd O Cd O Cd O Cd O Cd O Cd O Cd O Cd O Cd O Cd O Cd O Cd O Cd O Cd O Cd O Cd O Cd O Cd O Cd O Cd O Cd O Cd O Cd O Cd O Cd O O Ba Ti O O O Ba Ti O O O Ba Ti O O O Ba Ti O O O Ba Ti O O O Ba Ti O O O Ba Ti O O O Ba Ti O O O Ba Ti O O O Ba Ti O O O Ba Ti O O O Ba Ti O O O Ba Ti O O O Ba Ti O O O Ba Ti O O O Ba Ti O O O Ba Ti O O O Ba Ti O O O Ba Ti O O O Ba Ti O O O Ba Ti O O", "substrate_atoms": 120, "positions_from_the_learned_potential_A": [[1.66, 1.66, 6.74], [6.65, 9.98, 6.73], [6.65, 9.98, 9.06], [1.66, 1.66, 9.08], [1.66, 1.66, 11.4], [0.0, 0.0, 11.4], [0.0, 0.0, 13.76], [1.66, 1.66, 13.76], [1.66, 1.66, 16.11], [0.0, 0.0, 16.11], [0.0, 0.0, 18.46], [1.66, 1.66, 18.46], [1.66, 1.66, 20.81], [0.0, 0.0, 20.81], [0.0, 0.0, 23.17], [1.66, 1.66, 23.17], [1.66, 1.69, 25.44], [0.05, 0.07, 25.55], [6.55, 9.93, 27.78], [0.11, 0.94, 29.69], [1.66, 4.99, 6.74], [6.65, 3.33, 6.73], [6.65, 3.33, 9.06], [1.66, 4.99, 9.08], [1.66, 4.99, 11.4], [0.0, 3.33, 11.4], [0.0, 3.33, 13.76], [1.66, 4.99, 13.76], [1.66, 4.99, 16.11], [0.0, 3.33, 16.11], [0.0, 3.33, 18.46], [1.66, 4.99, 18.46], [1.66, 4.99, 20.81], [0.0, 3.33, 20.81], [0.0, 3.33, 23.17], [1.66, 4.99, 23.17], [1.65, 4.98, 25.52], [0.03, 3.29, 25.72], [6.52, 3.46, 28.13], [1.68, 4.95, 27.89], [1.66, 8.32, 6.74], [6.65, 6.65, 6.73], [6.65, 6.65, 9.06], [1.66, 8.32, 9.08], [1.66, 8.32, 11.4], [0.0, 6.65, 11.4], [0.0, 6.65, 13.76], [1.66, 8.32, 13.76], [1.66, 8.32, 16.11], [0.0, 6.65, 16.11], [0.0, 6.65, 18.46], [1.66, 8.32, 18.46], [1.66, 8.32, 20.81], [0.0, 6.65, 20.81], [0.0, 6.65, 23.17], [1.66, 8.32, 23.17], [1.67, 8.32, 25.51], [0.03, 6.61, 25.47], [0.04, 6.63, 27.78], [1.72, 8.39, 27.88], [4.99, 1.66, 6.74], [3.33, 9.98, 6.73], [3.32, 9.98, 9.06], [4.99, 1.66, 9.08], [4.99, 1.66, 11.4], [3.33, 0.0, 11.4], [3.33, 0.0, 13.76], [4.99, 1.66, 13.76], [4.99, 1.66, 16.11], [3.33, 0.0, 16.11], [3.33, 0.0, 18.46], [4.99, 1.66, 18.46], [4.99, 1.66, 20.81], [3.33, 0.0, 20.81], [3.33, 0.0, 23.17], [4.99, 1.66, 23.17], [4.99, 1.69, 25.52], [3.28, 0.06, 25.56], [3.46, 9.85, 27.85], [4.84, 1.75, 27.83], [4.99, 4.99, 6.74], [3.33, 3.33, 6.73], [3.32, 3.33, 9.06], [4.99, 4.99, 9.08], [4.99, 4.99, 11.4], [3.33, 3.33, 11.4], [3.33, 3.33, 13.76], [4.99, 4.99, 13.76], [4.99, 4.99, 16.11], [3.33, 3.33, 16.11], [3.33, 3.33, 18.46], [4.99, 4.99, 18.46], [4.99, 4.99, 20.81], [3.33, 3.33, 20.81], [3.33, 3.33, 23.17], [4.99, 4.99, 23.17], [5.0, 4.98, 25.53], [3.29, 3.31, 25.5], [3.3, 3.38, 27.79], [4.86, 5.01, 27.91], [4.99, 8.32, 6.74], [3.33, 6.65, 6.73], [3.32, 6.65, 9.06], [4.99, 8.32, 9.08], [4.99, 8.32, 11.4], [3.33, 6.65, 11.4], [3.33, 6.65, 13.76], [4.99, 8.32, 13.76], [4.99, 8.32, 16.11], [3.33, 6.65, 16.11], [3.33, 6.65, 18.46], [4.99, 8.32, 18.46], [4.99, 8.32, 20.81], [3.33, 6.65, 20.81], [3.33, 6.65, 23.17], [4.99, 8.32, 23.17], [5.0, 8.29, 25.4], [3.31, 6.63, 25.49], [3.37, 6.71, 27.81], [5.1, 8.22, 27.58], [6.63, 5.95, 49.27], [6.61, 8.47, 48.23], [5.61, 5.35, 47.98], [4.3, 6.72, 48.08], [6.58, 5.96, 46.58], [4.31, 4.23, 46.74], [4.38, 6.88, 45.2], [3.27, 3.63, 45.24], [6.64, 8.47, 45.25], [4.41, 4.35, 43.81], [6.63, 6.02, 43.86], [6.58, 8.51, 42.38], [5.42, 5.19, 42.36], [4.43, 6.81, 42.4], [6.63, 6.02, 40.97], [4.42, 4.36, 41.01], [4.36, 6.85, 39.54], [3.2, 3.52, 39.51], [6.65, 8.48, 39.56], [4.41, 4.35, 38.12], [6.63, 6.02, 38.16], [6.58, 8.51, 36.69], [5.42, 5.19, 36.66], [4.43, 6.81, 36.71], [6.62, 5.99, 35.3], [4.41, 4.34, 35.3], [4.36, 6.8, 33.91], [3.2, 3.56, 33.71], [6.63, 8.43, 33.87], [4.33, 4.25, 32.39], [6.54, 5.92, 32.53], [6.64, 8.59, 30.92], [5.65, 5.36, 31.04], [4.23, 6.73, 30.96], [0.07, 6.27, 29.94], [4.41, 9.28, 49.27], [4.4, 1.82, 48.23], [3.39, 8.67, 47.98], [2.08, 0.07, 48.08], [4.36, 9.29, 46.58], [2.09, 7.55, 46.74], [2.16, 0.23, 45.2], [1.05, 6.95, 45.24], [4.42, 1.81, 45.25], [2.19, 7.68, 43.81], [4.42, 9.35, 43.86], [4.36, 1.86, 42.38], [3.2, 8.51, 42.36], [2.21, 0.16, 42.4], [4.41, 9.34, 40.97], [2.2, 7.69, 41.01], [2.14, 0.19, 39.54], [0.99, 6.85, 39.51], [4.43, 1.82, 39.56], [2.19, 7.68, 38.12], [4.42, 9.35, 38.16], [4.36, 1.86, 36.69], [3.2, 8.51, 36.66], [2.21, 0.16, 36.71], [4.38, 9.28, 35.32], [2.17, 7.65, 35.28], [2.16, 0.23, 33.89], [1.02, 6.91, 33.85], [4.37, 1.77, 33.86], [2.07, 7.56, 32.38], [4.42, 9.2, 32.55], [4.53, 1.79, 30.84], [3.42, 8.52, 31.22], [2.18, 0.13, 31.21], [4.21, 9.29, 29.86], [2.19, 2.62, 49.27], [2.18, 5.14, 48.23], [1.18, 2.02, 47.98], [6.52, 3.4, 48.08], [2.14, 2.64, 46.58], [6.53, 0.9, 46.74], [6.6, 3.55, 45.2], [5.49, 0.3, 45.24], [2.21, 5.14, 45.25], [6.63, 1.02, 43.81], [2.2, 2.69, 43.86], [2.14, 5.18, 42.38], [0.99, 1.86, 42.36], [6.65, 3.48, 42.4], [2.19, 2.69, 40.97], [6.63, 1.03, 41.01], [6.58, 3.52, 39.54], [5.42, 0.2, 39.51], [2.21, 5.15, 39.56], [6.63, 1.02, 38.12], [2.2, 2.69, 38.16], [2.14, 5.18, 36.69], [0.99, 1.86, 36.66], [6.65, 3.48, 36.71], [2.14, 2.62, 35.3], [6.59, 0.98, 35.31], [6.57, 3.51, 33.84], [5.5, 0.29, 33.86], [2.18, 5.12, 33.86], [6.55, 0.98, 32.51], [2.09, 2.71, 32.45], [2.18, 5.04, 30.8], [1.25, 1.71, 30.84], [6.42, 3.65, 30.66], [2.33, 2.57, 29.68]], "relaxed_positions_A": [[1.66, 1.66, 6.74], [6.65, 9.98, 6.73], [6.65, 9.98, 9.06], [1.66, 1.66, 9.08], [1.66, 1.66, 11.4], [0.0, 0.0, 11.4], [0.0, 0.0, 13.76], [1.66, 1.66, 13.76], [1.66, 1.66, 16.11], [0.0, 0.0, 16.11], [0.0, 0.0, 18.46], [1.66, 1.66, 18.46], [1.66, 1.66, 20.81], [0.0, 0.0, 20.81], [0.0, 0.0, 23.17], [1.66, 1.66, 23.17], [1.66, 1.69, 25.45], [0.05, 0.06, 25.54], [6.52, 9.94, 27.8], [0.11, 1.02, 29.65], [1.66, 4.99, 6.74], [6.65, 3.33, 6.73], [6.65, 3.33, 9.06], [1.66, 4.99, 9.08], [1.66, 4.99, 11.4], [0.0, 3.33, 11.4], [0.0, 3.33, 13.76], [1.66, 4.99, 13.76], [1.66, 4.99, 16.11], [0.0, 3.33, 16.11], [0.0, 3.33, 18.46], [1.66, 4.99, 18.46], [1.66, 4.99, 20.81], [0.0, 3.33, 20.81], [0.0, 3.33, 23.17], [1.66, 4.99, 23.17], [1.65, 4.98, 25.53], [0.04, 3.28, 25.64], [6.55, 3.46, 28.26], [1.7, 4.99, 27.85], [1.66, 8.32, 6.74], [6.65, 6.65, 6.73], [6.65, 6.65, 9.06], [1.66, 8.32, 9.08], [1.66, 8.32, 11.4], [0.0, 6.65, 11.4], [0.0, 6.65, 13.76], [1.66, 8.32, 13.76], [1.66, 8.32, 16.11], [0.0, 6.65, 16.11], [0.0, 6.65, 18.46], [1.66, 8.32, 18.46], [1.66, 8.32, 20.81], [0.0, 6.65, 20.81], [0.0, 6.65, 23.17], [1.66, 8.32, 23.17], [1.68, 8.32, 25.53], [0.03, 6.62, 25.45], [0.03, 6.64, 27.78], [1.73, 8.39, 27.86], [4.99, 1.66, 6.74], [3.33, 9.98, 6.73], [3.32, 9.98, 9.06], [4.99, 1.66, 9.08], [4.99, 1.66, 11.4], [3.33, 0.0, 11.4], [3.33, 0.0, 13.76], [4.99, 1.66, 13.76], [4.99, 1.66, 16.11], [3.33, 0.0, 16.11], [3.33, 0.0, 18.46], [4.99, 1.66, 18.46], [4.99, 1.66, 20.81], [3.33, 0.0, 20.81], [3.33, 0.0, 23.17], [4.99, 1.66, 23.17], [4.99, 1.7, 25.54], [3.27, 0.07, 25.53], [3.43, 9.88, 27.88], [4.82, 1.75, 27.79], [4.99, 4.99, 6.74], [3.33, 3.33, 6.73], [3.32, 3.33, 9.06], [4.99, 4.99, 9.08], [4.99, 4.99, 11.4], [3.33, 3.33, 11.4], [3.33, 3.33, 13.76], [4.99, 4.99, 13.76], [4.99, 4.99, 16.11], [3.33, 3.33, 16.11], [3.33, 3.33, 18.46], [4.99, 4.99, 18.46], [4.99, 4.99, 20.81], [3.33, 3.33, 20.81], [3.33, 3.33, 23.17], [4.99, 4.99, 23.17], [5.01, 4.97, 25.54], [3.28, 3.31, 25.48], [3.3, 3.4, 27.8], [4.89, 5.0, 27.84], [4.99, 8.32, 6.74], [3.33, 6.65, 6.73], [3.32, 6.65, 9.06], [4.99, 8.32, 9.08], [4.99, 8.32, 11.4], [3.33, 6.65, 11.4], [3.33, 6.65, 13.76], [4.99, 8.32, 13.76], [4.99, 8.32, 16.11], [3.33, 6.65, 16.11], [3.33, 6.65, 18.46], [4.99, 8.32, 18.46], [4.99, 8.32, 20.81], [3.33, 6.65, 20.81], [3.33, 6.65, 23.17], [4.99, 8.32, 23.17], [4.99, 8.3, 25.4], [3.32, 6.64, 25.47], [3.38, 6.71, 27.83], [5.09, 8.23, 27.55], [6.63, 6.0, 49.22], [6.6, 8.49, 48.2], [5.62, 5.36, 47.96], [4.28, 6.76, 48.04], [6.56, 5.97, 46.54], [4.29, 4.25, 46.7], [4.37, 6.9, 45.18], [3.3, 3.67, 45.23], [6.6, 8.47, 45.23], [4.37, 4.34, 43.83], [6.59, 5.99, 43.75], [6.61, 8.57, 42.37], [5.52, 5.33, 42.36], [4.39, 6.81, 42.36], [6.58, 5.99, 40.95], [4.36, 4.32, 40.93], [4.39, 6.9, 39.52], [3.29, 3.66, 39.53], [6.61, 8.47, 39.52], [4.37, 4.33, 38.11], [6.58, 5.98, 38.09], [6.61, 8.56, 36.7], [5.5, 5.3, 36.67], [4.39, 6.8, 36.68], [6.6, 6.0, 35.28], [4.37, 4.33, 35.22], [4.37, 6.85, 33.91], [3.26, 3.64, 33.73], [6.62, 8.48, 33.84], [4.34, 4.31, 32.35], [6.53, 5.97, 32.5], [6.63, 8.63, 30.95], [5.62, 5.42, 31.03], [4.2, 6.77, 30.88], [0.06, 6.32, 29.92], [4.42, 9.32, 49.22], [4.38, 1.83, 48.2], [3.4, 8.69, 47.96], [2.07, 0.1, 48.04], [4.34, 9.3, 46.54], [2.08, 7.58, 46.7], [2.15, 0.24, 45.18], [1.08, 7.0, 45.23], [4.38, 1.81, 45.23], [2.15, 7.66, 43.83], [4.37, 9.32, 43.75], [4.39, 1.92, 42.37], [3.3, 8.65, 42.36], [2.17, 0.16, 42.36], [4.37, 9.32, 40.95], [2.15, 7.65, 40.93], [2.17, 0.25, 39.53], [1.07, 6.98, 39.52], [4.39, 1.82, 39.53], [2.15, 7.65, 38.11], [4.37, 9.32, 38.1], [4.38, 1.94, 36.67], [3.3, 8.66, 36.7], [2.17, 0.16, 36.7], [4.37, 9.32, 35.31], [2.16, 7.66, 35.22], [2.17, 0.27, 33.89], [1.07, 6.98, 33.86], [4.37, 1.8, 33.82], [2.07, 7.61, 32.35], [4.42, 9.23, 32.52], [4.52, 1.83, 30.88], [3.42, 8.57, 31.2], [2.18, 0.16, 31.17], [4.24, 9.34, 29.83], [2.2, 2.67, 49.22], [2.16, 5.16, 48.2], [1.18, 2.04, 47.96], [6.5, 3.43, 48.04], [2.12, 2.64, 46.54], [6.51, 0.92, 46.7], [6.59, 3.57, 45.18], [5.52, 0.34, 45.23], [2.16, 5.14, 45.23], [6.59, 1.01, 43.83], [2.15, 2.67, 43.75], [2.17, 5.24, 42.37], [1.08, 2.0, 42.36], [6.6, 3.48, 42.36], [2.15, 2.66, 40.95], [6.58, 1.0, 40.94], [6.6, 3.58, 39.52], [5.51, 0.34, 39.53], [2.17, 5.14, 39.52], [6.58, 1.0, 38.13], [2.15, 2.67, 38.1], [2.17, 5.23, 36.67], [1.08, 2.01, 36.69], [6.6, 3.49, 36.68], [2.13, 2.66, 35.28], [6.58, 1.01, 35.27], [6.59, 3.56, 33.82], [5.54, 0.35, 33.87], [2.17, 5.16, 33.81], [6.57, 1.03, 32.46], [2.1, 2.74, 32.4], [2.14, 5.09, 30.87], [1.26, 1.74, 30.86], [6.38, 3.71, 30.59], [2.31, 2.62, 29.65]], "largest_force_eV_per_A": 0.032}, "notes_on_the_results": {"warnings": ["BaTiO₃'s bare levels, and so the dipole, are those of its partly filled plane, and may be far from a real surface's. So may the line-up, where the crystals hardly bond.", "The joined cell has rearranged, moving an atom of O in CdO by 2.5 Å, and another search could end elsewhere.", "The crystals have begun to react or mix, and the values include that. These atoms have lost at least half of their shortest bonds to their own crystal, and are bonded to the other: 1 O of CdO (from Cd to Ti) and 1 O of BaTiO₃ (from Ti to Cd).", "The film is thin, and has vacuum above it, so one under an electrode could keep more polarisation. Where the cell is wide enough, it may have lost its field by splitting into columns that are polarised in opposite directions, in a pattern that depends on the cell and can differ between the joined cell and the film alone. The comparison with measurements had nearly rigid films, and doesn't test a freed one.", "The comparison with measurements had no search of the whole zone, and took every spin–orbit shift from r²SCAN, so it doesn't test how the edges of CdO are found here."]}, "run_times": ["structure search with the learned potential PET-MAD and D3 (225 atoms): 578 s on 16 vCPUs (AMD EPYC).", "r²SCAN+rVV10 potentials and edges of a bulk crystal in our DFT code, 2 runs (2 to 5 atoms): 6 to 8 s each on 16 vCPUs (AMD EPYC, Intel Xeon).", "HSE06 band edges of a bulk crystal in our DFT code, 2 runs (2 to 5 atoms): 5 to 6 s each on 16 vCPUs (AMD EPYC).", "r²SCAN+rVV10 relaxation of a slab in our DFT code, 3 runs (105 to 225 atoms): 327 to 1,214 s each on 16 vCPUs (Intel Xeon).", "r²SCAN+rVV10 single point of a slab in our DFT code, 3 runs (105 to 225 atoms): 69 to 567 s each on 16 vCPUs (Intel Xeon).", "r²SCAN+rVV10 single point of a slab in our DFT code, 3 runs (120 to 225 atoms): 112 to 1,145 s each on 16 vCPUs (Intel Xeon).", "r²SCAN+rVV10 single point of a slab in our DFT code, 2 runs (105 atoms): 142 to 148 s each on 8 vCPUs (Intel Xeon).", "potentials and band edges of a bulk crystal in our DFT code, in r²SCAN+rVV10, 2 runs (2 to 5 atoms): 4 to 10 s each on 16 vCPUs (AMD EPYC, Intel Xeon).", "r²SCAN+rVV10 relaxation of a slab in our DFT code, by its own optimiser, 2 runs (105 to 225 atoms): 379 to 2,007 s each on 32 vCPUs (Intel Xeon).", "HSE06 band edges of CdO, at listed points and over the zone, in our DFT code (2 atoms): 8 s on 16 vCPUs (AMD EPYC).", "HSE06 band edges of CdO over the zone, without and with spin–orbit coupling, each started from r²SCAN, in our DFT code (2 atoms): 44 s on 16 vCPUs (Intel Xeon).", "HSE06 band edges of BaTiO₃, at listed points and over the zone, in our DFT code (5 atoms): 9 s on 16 vCPUs (AMD EPYC)."]}